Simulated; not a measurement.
{"series": "The clean faces of CuAl2 in I4/mcm (140)", "what_changes": "the face and its ending", "about": "These values are gathered from the members' own records, and the series may have further members that aren't given here. A pair of members is compared in the methods that have both. The methods disagree on it if two put it in opposite orders, each by more than any stated margin, and it's otherwise too close to tell if one is within that margin. Signs are counted likewise. A percentage is null where the mean size is within the margin. Agreement between methods doesn't show that they're right.", "quantities": [{"quantity": "the surface energy, in J/m²", "methods_and_checks": ["Plane-wave PAW DFT, with no Hubbard U or spin–orbit coupling. rev-vdW-DF2 made the structures, and the other functionals are single points on those. Each energy had a search for lower electronic states, and is extrapolated to no smearing. optB88-vdW is close kin to rev-vdW-DF2, so their agreement shows little, and RPBE has no dispersion, which leaves layered and molecular crystals strained or unbound. Each slab is at least 12 Å thick, with the same ending on both sides and its middle held, and was shaken and relaxed in the face's smallest cell, so no larger reconstruction was searched. optB88-vdW and RPBE have spin on a slab only where rev-vdW-DF2 found a moment. Only up to nine faces with the smallest cells were tried, and none whose two sides can't be alike. Surface energies are at the middle of the range of chemical potentials, whose limits are where the film lies beside its neighbours among the solids that were calculated, by each functional's static energies. The indices are those of a cell with sides of 6.044, 6.044 and 4.870 Å. These surface energies and work functions haven't been checked against measurements."], "members": [{"member": "(001), ending 1, whose outer planes as cut, with their depths in Å, are Al4 0.0; Cu2 1.2; Al4 2.4; Cu2 3.7", "rev-vdW-DF2": 1.05, "r²SCAN+rVV10": 1.14, "optB88-vdW": 0.94, "RPBE": 0.86}, {"member": "(110), ending 1, whose outer planes as cut, with their depths in Å, are Al2 0.0; Al 1.4; Cu2 2.1; Al 2.9", "rev-vdW-DF2": 1.16, "r²SCAN+rVV10": 1.29, "optB88-vdW": 1.05, "RPBE": 0.95}, {"member": "(101), ending 2, whose outer planes as cut, with their depths in Å, are Al 0.0; Al 1.2; Cu 1.5; Al 1.9", "rev-vdW-DF2": 1.17, "r²SCAN+rVV10": 1.29, "optB88-vdW": 1.05, "RPBE": 0.95}, {"member": "(211), ending 4, whose outer planes as cut, with their depths in Å, are Al 0.0; Al 0.3; Al 0.4; Al 0.7", "rev-vdW-DF2": 1.17, "r²SCAN+rVV10": 1.28, "optB88-vdW": 1.06, "RPBE": 0.93}, {"member": "(112), ending 2, whose outer planes as cut, with their depths in Å, are Al 0.0; Al 0.8; Al2Cu2 1.4; Al 2.1", "rev-vdW-DF2": 1.17, "r²SCAN+rVV10": 1.3, "optB88-vdW": 1.05, "RPBE": 0.94}, {"member": "(110), ending 2, whose outer planes as cut, with their depths in Å, are Al 0.0; Cu2 0.8; Al 1.6; Al2 2.9", "rev-vdW-DF2": 1.26, "r²SCAN+rVV10": 1.37, "optB88-vdW": 1.17, "RPBE": 0.97}, {"member": "(101), ending 3, whose outer planes as cut, with their depths in Å, are Al 0.0; Cu 0.3; Al 0.7; Al 1.9", "rev-vdW-DF2": 1.26, "r²SCAN+rVV10": 1.42, "optB88-vdW": 1.14, "RPBE": 1.01}, {"member": "(310), ending 3, whose outer planes as cut, with their depths in Å, are Al 0.0; Al 0.1; Al 1.3; Al 1.4", "rev-vdW-DF2": 1.26, "r²SCAN+rVV10": 1.35, "optB88-vdW": 1.14, "RPBE": 1.05}, {"member": "(100), ending 3, whose outer planes as cut, with their depths in Å, are Al2 0.0; Al2 1.1; Cu2 2.1; Al2 3.0", "rev-vdW-DF2": 1.27, "r²SCAN+rVV10": 1.41, "optB88-vdW": 1.15, "RPBE": 1.09}, {"member": "(211), ending 3, whose outer planes as cut, with their depths in Å, are Cu 0.0; Al 0.2; Al 0.5; Al 0.7", "rev-vdW-DF2": 1.28, "r²SCAN+rVV10": 1.4, "optB88-vdW": 1.18, "RPBE": 1.01}, {"member": "(112), ending 3, whose outer planes as cut, with their depths in Å, are Al 0.0; Al2Cu2 0.7; Al 1.3; Al 2.1", "rev-vdW-DF2": 1.28, "r²SCAN+rVV10": 1.43, "optB88-vdW": 1.17, "RPBE": 1.02}, {"member": "(111), ending 2, whose outer planes as cut, with their depths in Å, are Al 0.0; Al2 0.6; Al 1.2; Cu2 1.4", "rev-vdW-DF2": 1.31, "r²SCAN+rVV10": 1.45, "optB88-vdW": 1.19, "RPBE": 1.07}, {"member": "(111), ending 3, whose outer planes as cut, with their depths in Å, are Al2 0.0; Al 0.6; Cu2 0.8; Al 1.0", "rev-vdW-DF2": 1.33, "r²SCAN+rVV10": 1.49, "optB88-vdW": 1.22, "RPBE": 1.07}, {"member": "(111), ending 4, whose outer planes as cut, with their depths in Å, are Al 0.0; Cu2 0.2; Al 0.4; Al2 1.0", "rev-vdW-DF2": 1.35, "r²SCAN+rVV10": 1.51, "optB88-vdW": 1.24, "RPBE": 1.06}, {"member": "(211), ending 5, whose outer planes as cut, with their depths in Å, are Al 0.0; Al 0.1; Al 0.4; Cu 0.7", "rev-vdW-DF2": 1.36, "r²SCAN+rVV10": 1.52, "optB88-vdW": 1.22, "RPBE": 1.13}, {"member": "(110), ending 4, whose outer planes as cut, with their depths in Å, are Al 0.0; Al2 1.4; Al 2.7; Cu2 3.5", "rev-vdW-DF2": 1.37, "r²SCAN+rVV10": 1.57, "optB88-vdW": 1.24, "RPBE": 1.17}, {"member": "(310), ending 1, whose outer planes as cut, with their depths in Å, are Al 0.0; Al 0.1; Cu2 0.4; Al 0.6", "rev-vdW-DF2": 1.38, "r²SCAN+rVV10": 1.53, "optB88-vdW": 1.27, "RPBE": 1.13}, {"member": "(301), ending 2, whose outer planes as cut, with their depths in Å, are Al 0.0; Al 0.1; Cu 0.5; Al 0.9", "rev-vdW-DF2": 1.38, "r²SCAN+rVV10": 1.51, "optB88-vdW": 1.26, "RPBE": 1.15}, {"member": "(100), ending 1, whose outer planes as cut, with their depths in Å, are Al2 0.0; Cu2 1.0; Al2 1.9; Al2 3.0", "rev-vdW-DF2": 1.46, "r²SCAN+rVV10": 1.65, "optB88-vdW": 1.34, "RPBE": 1.23}, {"member": "(301), ending 1, whose outer planes as cut, with their depths in Å, are Cu 0.0; Al 0.4; Al 0.5; Cu 0.9", "rev-vdW-DF2": 1.51, "r²SCAN+rVV10": 1.66, "optB88-vdW": 1.4, "RPBE": 1.24}, {"member": "(112), ending 1, whose outer planes as cut, with their depths in Å, are Al2Cu2 0.0; Al 0.7; Al 1.4; Al2Cu2 2.1", "rev-vdW-DF2": 1.56, "r²SCAN+rVV10": 1.78, "optB88-vdW": 1.44, "RPBE": 1.27}, {"member": "(111), ending 1, whose outer planes as cut, with their depths in Å, are Cu2 0.0; Al 0.2; Al2 0.8; Al 1.4", "rev-vdW-DF2": 1.56, "r²SCAN+rVV10": 1.77, "optB88-vdW": 1.44, "RPBE": 1.24}, {"member": "(310), ending 2, whose outer planes as cut, with their depths in Å, are Cu2 0.0; Al 0.3; Al 0.4; Al 1.6", "rev-vdW-DF2": 1.61, "r²SCAN+rVV10": 1.78, "optB88-vdW": 1.5, "RPBE": 1.34}, {"member": "(211), ending 2, whose outer planes as cut, with their depths in Å, are Cu 0.0; Cu 1.2; Al 1.4; Al 1.7", "rev-vdW-DF2": 1.66, "r²SCAN+rVV10": 1.88, "optB88-vdW": 1.55, "RPBE": 1.34}, {"member": "(101), ending 1, whose outer planes as cut, with their depths in Å, are Cu 0.0; Al 0.3; Al 1.5; Cu 1.9", "rev-vdW-DF2": 1.7, "r²SCAN+rVV10": 1.93, "optB88-vdW": 1.57, "RPBE": 1.39}, {"member": "(211), ending 1, whose outer planes as cut, with their depths in Å, are Al 0.0; Cu 0.2; Cu 1.4; Al 1.6", "note": "Its atoms moved far, so it's no longer the ending that was cut.", "rev-vdW-DF2": 1.71, "r²SCAN+rVV10": 1.94, "optB88-vdW": 1.58, "RPBE": 1.42}, {"member": "(100), ending 2, whose outer planes as cut, with their depths in Å, are Cu2 0.0; Al2 1.0; Al2 2.1; Cu2 3.0", "rev-vdW-DF2": 1.72, "r²SCAN+rVV10": 1.94, "optB88-vdW": 1.61, "RPBE": 1.41}, {"member": "(001), ending 2, whose outer planes as cut, with their depths in Å, are Cu2 0.0; Al4 1.2; Cu2 2.4; Al4 3.7", "rev-vdW-DF2": 1.88, "r²SCAN+rVV10": 2.17, "optB88-vdW": 1.76, "RPBE": 1.53}, {"member": "(110), ending 3, whose outer planes as cut, with their depths in Å, are Cu2 0.0; Al 0.8; Al2 2.1; Al 3.5", "rev-vdW-DF2": 2.0, "r²SCAN+rVV10": 2.31, "optB88-vdW": 1.87, "RPBE": 1.63}], "agreement": {"margin": 0.03, "all methods": {"on_each_member's_sign": {"agree": 29, "disagree": 0}, "on_each_pair's_order": {"agree": 342, "disagree": 2, "too_close_to_tell": 62}}, "r²SCAN+rVV10 against rev-vdW-DF2": {"on_each_member's_sign": {"agree": 29, "disagree": 0}, "on_each_pair's_order": {"agree": 361, "disagree": 0, "too_close_to_tell": 45}, "mean_difference": 0.169, "mean_absolute_difference_as_percent_of_the_mean_size": 11.9, "mean_absolute_difference_in_changes_between_members_as_percent_of_their_mean_size": 23.6}, "optB88-vdW against rev-vdW-DF2": {"on_each_member's_sign": {"agree": 29, "disagree": 0}, "on_each_pair's_order": {"agree": 361, "disagree": 0, "too_close_to_tell": 45}, "mean_difference": -0.117, "mean_absolute_difference_as_percent_of_the_mean_size": 8.2, "mean_absolute_difference_in_changes_between_members_as_percent_of_their_mean_size": 4.1}, "RPBE against rev-vdW-DF2": {"on_each_member's_sign": {"agree": 29, "disagree": 0}, "on_each_pair's_order": {"agree": 351, "disagree": 0, "too_close_to_tell": 55}, "mean_difference": -0.261, "mean_absolute_difference_as_percent_of_the_mean_size": 18.4, "mean_absolute_difference_in_changes_between_members_as_percent_of_their_mean_size": 20.8}}}]}